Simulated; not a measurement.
{"material": "Immm V₃B₄(112) on P-3m1 CaMg₂Bi₂(0001)", "family": "metals on semiconductors and insulators", "design": {"substrate": "CaMg2Bi2", "film": "V3B4", "fit": 1}, "method": "One abrupt interface between two stoichiometric slabs in vacuum, at 0 K, with the film strained to the substrate. Indices are on the axes of each space group's standard setting. Each crystal was relaxed beforehand in r²SCAN+rVV10 in VASP. The learned potential PET-MAD ranked its faces and endings, and with D3 chose the arrangement, and but for magnetic metals and some other magnets set the film's thinning and inner displacements and each slab's far face, which DFT holds as they are. r²SCAN+rVV10 in our DFT code (PAW, 480 eV, dipole correction) relaxed up to 6 Å on each side of the interface, and the same atoms of each slab alone, for up to three pairs of endings. The values are those of the pair with the highest work of separation less the cost of its two cuts, which is the potential's. Band edges are those of the unstrained bulk crystals in HSE06, plus any spin–orbit shift, lined up by the atoms' potentials in each slab's middle, and followed to the interface along any field there. The spin–orbit shifts of CaMg₂Bi₂ are HSE06's own, on that build. They're how far the whole zone's edges move, against the mean potential, when the coupling is turned on.", "check_against_measurements": {"summary": "The barriers were compared with published measurements on 249 pairs, whatever face was measured and with a pair's two barriers related by its measured gap, and were 0.45 eV off for electrons and 0.53 for holes (root mean square), with the largest misses on wide gaps. Their differences between two substrates under one metal beat predicting none, though for electrons only narrowly without the gaps of over 5 eV, but those between two metals on one substrate didn't: they were 0.44 eV off against 0.38, though 70% of those measured at 0.2 eV or more had the right sign. The works were compared with those of 62 pairs, mostly from liquid drops on ceramics or glass and then raised by 28% (the median by which the solid metals' calculated surface energies exceed their liquids' measured surface tensions), and were 0.76 J/m² too high on average, most of all on nitrides, SiC and diamond, and their differences were worse than predicting none (1.04 against 0.54 J/m²). The dipole is unchecked. Where two metals' barriers were calculated to differ by 0.65 eV or more, the measured difference was typically a third of that, so a ranking of metals is the calculation's, and may not hold in real contacts. The 25 electron barriers that were calculated at 0.6 eV or less, with 1.5 eV or more for holes, were 0.5 eV too low on average. About a fifth of the library was added after this comparison: most of its magnets, ordered alloys and semimetals, every crystal of over 24 atoms, and those with Pr, Nd or a noble gas. Eleven electron barriers with those metals, seven of them Cr's, were then 0.77 eV off, or 0.43 without Cr on BN, which was 2.2 eV too low. Three more were stopped unfinished.", "properties": {"electron barrier": {"bar": "missed, with an error in a change of substrate of 0.63 eV, against a bar of 0.40 and 1.31 for predicting no change", "least_change_taken_as_resolved": "0.65 eV"}, "hole barrier": {"bar": "missed, with an error in a change of substrate of 0.80 eV, against a bar of 0.40 and 1.71 for predicting no change", "least_change_taken_as_resolved": "0.8 eV"}}, "failed": {"a barrier's change between two metals on one substrate": "an error of 0.44 eV, against a bar of 0.40 and 0.38 for predicting no change", "work of separation": "an error in a change of 1.04 J/m², against a bar of 0.45 and 0.54 for predicting no change"}}, "known_limit": "Against measurements of liquid metals on crystals with a gap, this method's works of separation did worse than predicting no change. They are those of ideal, clean faces, and can be many times the measured ones, above all on diamond, SiC and nitrides.", "warnings": ["Nothing tests how far the two crystals would react in time, or whether this interface could be grown. Other faces, endings or oxygen contents can give very different values."], "caution": "Some of these results are doubtful; see the notes after them.", "substrate": {"formula": "CaMg2Bi2", "space_group": "P-3m1", "lattice_lengths_A": [4.734, 4.734, 7.651], "face": "(0001)", "cells_in_the_ending": 1, "outer_planes_before_relaxing": "Mg, Bi at 1.0 Å, Ca at 2.8 Å", "on_the_relaxed_bare_face": "each element's outermost atom lies at a depth of 0.0 Å for Mg, 0.6 Å for Bi and 2.6 Å for Ca", "hse06_gap_eV": 0.5, "r2scan_rvv10_gap_without_spin_orbit_coupling_eV": 1.05, "spin_orbit_coupling_included": true, "bare_ionisation_energy_eV": 3.22, "bare_electron_affinity_eV": 2.72}, "film": {"formula": "V3B4", "space_group": "Immm", "lattice_lengths_A": [2.967, 3.022, 13.148], "face": "(112)", "cells_in_the_ending": 1, "outer_planes_before_relaxing": "VB₂, V₂B at 0.6 Å, B at 0.9 Å, VB₂ at 2.1 Å", "on_the_relaxed_bare_face": "each element's outermost atom lies at a depth of 0.0 Å for B and 0.2 Å for V", "note": "The lattice lengths are the unstrained crystal's, and the bare levels the strained film's.", "bare_work_function_eV": 4.79}, "fit": "2 cells of V₃B₄(112) on 3 of CaMg₂Bi₂(0001), with [1-31] along [1-100], in 58.2 Å² and 129 atoms; the film is strained by +2.8% and −3.2% in the plane and +0.1% along its normal", "values": {"electron_barrier_eV": null, "hole_barrier_eV": null, "work_of_separation_J_per_m2": 1.5, "shortest_distance_across_A": 2.24, "interface_dipole_eV": null}, "standard_errors": {"electron_barrier_eV": null, "hole_barrier_eV": null, "interface_dipole_eV": null}, "definitions": {"electron_barrier_eV": "The substrate's conduction edge less the Fermi level.", "hole_barrier_eV": "The Fermi level less the substrate's valence edge.", "work_of_separation_J_per_m2": "The energy to part the interface into two relaxed slabs, with the film still strained.", "shortest_distance_across_A": "The shortest distance between an atom of the substrate and one of the film.", "interface_dipole_eV": "How far joining raises the film's levels against the substrate's, from where a common vacuum level puts them.", "standard_errors": "Rough allowances for tied endings, a field in a slab, charge in r²SCAN's bands or a semimetal's gap on the k-mesh. They aren't statistical, and leave out the method's own error."}, "search": ["the learned potential PET-MAD, with D3's dispersion, relaxed 32 placings, and has a work of separation of 1.66 J/m² for this one", "CaMg₂Bi₂ ends, before relaxing and in one cell of its face, in Mg, Bi at 1.0 Å, Ca at 2.8 Å", "V₃B₄ ends, before relaxing and in one cell of its face, in VB₂, V₂B at 0.6 Å, B at 0.9 Å, VB₂ at 2.1 Å"], "other_endings": [], "bonding": "shortest distance across 2.24 Å (B–Mg, the film's atom first); contacts within 1.17 times their covalent radii and 0.7 Å of both atoms' shortest: B–Mg 5.2 per nm² at 2.24–2.49 Å, V–Mg 8.6 per nm² at 2.75–3.15 Å, V–Bi 6.9 per nm² at 3.16–3.41 Å", "structure": {"cell_A": [[0.0, 8.2, 0.0], [-7.101, -4.1, 0.0], [0.0, 0.0, 48.0]], "symbols": "Mg Bi Ca Bi Mg Mg Bi Ca Bi Mg Mg Bi Ca Bi Mg Mg Bi Ca Bi Mg Mg Bi Ca Bi Mg Mg Bi Ca Bi Mg Mg Bi Ca Bi Mg Mg Bi Ca Bi Mg Mg Bi Ca Bi Mg B B V V V B B B B V V V B B B B V V V B B B B V V V B B B B V V V B B B B V V V B B B B V V V B B B B V V V B B B B V V V B B B B V V V B B B B V V V B B B B V V V B B", "substrate_atoms": 45, "positions_from_the_learned_potential_A": [[-2.37, 1.37, 7.32], [-4.73, 2.74, 7.94], [-4.73, 0.0, 9.91], [-2.37, 1.37, 11.77], [-4.73, 2.73, 12.77], [-2.37, 1.37, 14.73], [-4.73, 2.73, 15.73], [-4.73, -0.0, 17.58], [-2.37, 1.37, 19.42], [-4.73, 2.73, 20.42], [-2.37, 1.37, 22.39], [-4.73, 2.73, 23.38], [-4.72, 0.04, 25.23], [-2.33, 1.4, 27.3], [-4.74, 2.78, 27.85], [-4.74, -2.73, 7.32], [-7.1, -1.36, 7.94], [-7.1, 4.1, 9.91], [-4.73, -2.73, 11.77], [-7.1, -1.37, 12.77], [-4.73, -2.73, 14.73], [-7.1, -1.37, 15.73], [0.0, 0.0, 17.58], [-4.73, -2.73, 19.42], [-7.1, -1.37, 20.42], [-4.73, -2.73, 22.39], [-7.1, -1.37, 23.4], [-0.03, 8.17, 25.2], [-4.74, 5.42, 26.9], [-6.95, -1.32, 27.89], [-0.0, 5.47, 7.32], [-2.37, -1.36, 7.94], [-2.36, 4.1, 9.91], [0.0, 5.47, 11.77], [-2.37, 6.83, 12.77], [0.0, 5.47, 14.73], [-2.37, 6.83, 15.73], [-2.37, 4.1, 17.58], [0.0, 5.47, 19.42], [-2.37, 6.83, 20.42], [0.0, 5.47, 22.39], [-2.37, -1.36, 23.39], [-2.35, 4.09, 25.2], [-0.02, 5.49, 27.1], [-2.43, 6.77, 27.92], [-1.48, 0.53, 40.68], [-0.28, 4.62, 40.5], [-6.54, 4.17, 40.41], [-1.69, 6.42, 40.15], [-3.96, 4.52, 39.99], [-6.59, 2.0, 40.21], [-1.81, 4.13, 39.97], [-0.05, 7.06, 38.72], [-2.4, 5.06, 38.54], [-1.49, 0.49, 38.48], [-0.2, 4.77, 38.22], [-6.02, -3.26, 38.03], [-1.56, 6.51, 37.99], [-3.89, 4.51, 37.81], [-2.14, -0.69, 36.69], [-0.93, 3.45, 36.51], [-0.02, 7.07, 36.48], [-2.28, 5.19, 36.24], [-0.99, 1.27, 36.01], [-0.08, 4.89, 35.99], [-5.98, -3.27, 35.8], [-0.67, 5.89, 34.7], [-3.01, 3.87, 34.5], [-2.1, -0.7, 34.48], [-0.81, 3.58, 34.25], [-6.63, 3.75, 34.0], [-2.16, 5.32, 33.99], [-0.96, 1.26, 33.8], [-2.76, 6.32, 32.71], [-5.09, 4.3, 32.49], [-0.63, 5.88, 32.47], [-2.9, 4.0, 32.27], [-1.61, 0.07, 32.02], [-0.69, 3.7, 31.95], [-6.59, 3.75, 31.76], [-1.3, 4.65, 30.58], [-0.07, 0.6, 30.32], [-2.68, 6.31, 30.59], [-4.96, 4.44, 30.3], [-0.12, 6.62, 30.01], [-2.81, 4.17, 30.02], [-1.6, -0.04, 29.83], [-5.04, 2.58, 40.68], [-3.83, -1.53, 40.5], [-2.99, 2.12, 40.41], [-5.24, 0.27, 40.15], [-0.41, 2.47, 39.99], [-3.04, -0.05, 40.21], [-5.36, -2.02, 39.97], [-3.61, 0.91, 38.72], [-5.95, -1.09, 38.54], [-5.04, 2.54, 38.48], [-3.75, -1.38, 38.22], [-2.46, 2.89, 38.03], [-5.11, 0.36, 37.99], [-0.34, 2.46, 37.81], [-5.69, 1.36, 36.69], [-4.48, 5.5, 36.51], [-3.57, 0.92, 36.48], [-5.83, -0.96, 36.24], [-4.54, 3.32, 36.01], [-3.63, -1.25, 35.99], [-2.43, 2.88, 35.8], [-4.22, -0.26, 34.7], [-6.56, -2.28, 34.5], [-5.65, 1.35, 34.48], [-4.37, 5.63, 34.25], [-3.07, 1.7, 34.01], [-5.72, -0.83, 33.98], [-4.51, 3.32, 33.81], [-6.3, 0.16, 32.67], [-1.54, 2.25, 32.5], [-4.18, -0.26, 32.46], [-6.45, -2.15, 32.25], [-5.16, 2.13, 32.04], [-4.26, -2.44, 31.97], [-3.04, 1.7, 31.78], [-4.83, -1.47, 30.57], [-3.61, 2.7, 30.38], [-6.24, 0.17, 30.47], [-1.45, 2.35, 30.31], [-3.66, 0.53, 30.03], [-6.37, -2.0, 30.03], [-5.15, 2.11, 29.93]], "relaxed_positions_A": [[-2.37, 1.37, 7.32], [-4.73, 2.74, 7.94], [-4.73, 0.0, 9.91], [-2.37, 1.37, 11.77], [-4.73, 2.73, 12.77], [-2.37, 1.37, 14.73], [-4.73, 2.73, 15.73], [-4.73, 0.0, 17.58], [-2.37, 1.37, 19.42], [-4.73, 2.73, 20.42], [-2.37, 1.37, 22.39], [-4.73, 2.73, 23.37], [-4.71, 0.01, 25.26], [-2.32, 1.41, 27.31], [-4.77, 2.73, 27.83], [-4.74, -2.73, 7.32], [-7.1, -1.36, 7.94], [-7.1, 4.1, 9.91], [-4.73, -2.73, 11.77], [-7.1, -1.37, 12.77], [-4.73, -2.73, 14.73], [-7.1, -1.37, 15.73], [0.0, 0.0, 17.58], [-4.73, -2.73, 19.42], [-7.1, -1.37, 20.42], [-4.73, -2.73, 22.39], [-7.1, -1.36, 23.4], [-0.01, 8.22, 25.2], [-4.76, 5.43, 27.04], [-7.0, -1.2, 27.9], [-0.0, 5.47, 7.32], [-2.37, -1.36, 7.94], [-2.36, 4.1, 9.91], [0.0, 5.47, 11.77], [-2.37, 6.83, 12.77], [0.0, 5.47, 14.73], [-2.37, 6.83, 15.73], [-2.37, 4.1, 17.58], [0.0, 5.47, 19.42], [-2.37, 6.83, 20.42], [0.0, 5.47, 22.39], [-2.38, -1.36, 23.38], [-2.4, 4.11, 25.21], [-0.04, 5.54, 26.96], [-2.38, 6.79, 27.89], [-1.46, 0.52, 40.69], [-0.25, 4.61, 40.52], [-6.52, 4.16, 40.43], [-1.66, 6.4, 40.17], [-3.93, 4.51, 40.01], [-6.57, 1.99, 40.23], [-1.79, 4.11, 39.99], [-0.03, 7.04, 38.73], [-2.37, 5.05, 38.56], [-1.47, 0.48, 38.5], [-0.18, 4.75, 38.24], [-5.99, -3.27, 38.05], [-1.53, 6.5, 38.01], [-3.87, 4.49, 37.83], [-2.11, -0.7, 36.71], [-0.91, 3.43, 36.53], [0.0, 7.06, 36.5], [-2.26, 5.18, 36.26], [-0.97, 1.26, 36.03], [-0.06, 4.88, 36.01], [-5.95, -3.28, 35.82], [-0.64, 5.88, 34.72], [-2.99, 3.86, 34.52], [-2.08, -0.71, 34.5], [-0.79, 3.56, 34.26], [-6.61, 3.74, 34.02], [-2.14, 5.31, 34.01], [-0.94, 1.25, 33.81], [-2.75, 6.3, 32.73], [-5.09, 4.3, 32.5], [-0.62, 5.87, 32.48], [-2.88, 3.99, 32.28], [-1.59, 0.06, 32.01], [-0.69, 3.69, 31.94], [-6.59, 3.74, 31.76], [-1.26, 4.65, 30.5], [-0.05, 0.58, 30.28], [-2.67, 6.29, 30.59], [-4.95, 4.44, 30.3], [-0.13, 6.59, 30.0], [-2.79, 4.15, 30.01], [-1.59, -0.04, 29.82], [-5.01, 2.57, 40.69], [-3.81, -1.54, 40.52], [-2.97, 2.11, 40.43], [-5.21, 0.25, 40.17], [-0.38, 2.46, 40.01], [-3.02, -0.06, 40.23], [-5.34, -2.04, 39.99], [-3.58, 0.89, 38.73], [-5.92, -1.1, 38.56], [-5.02, 2.53, 38.5], [-3.73, -1.39, 38.24], [-2.44, 2.88, 38.05], [-5.08, 0.35, 38.01], [-0.32, 2.44, 37.83], [-5.66, 1.35, 36.71], [-4.46, 5.48, 36.53], [-3.55, 0.91, 36.5], [-5.81, -0.97, 36.26], [-4.52, 3.31, 36.03], [-3.61, -1.27, 36.01], [-2.4, 2.86, 35.82], [-4.2, -0.27, 34.72], [-6.54, -2.29, 34.52], [-5.63, 1.34, 34.5], [-4.35, 5.61, 34.27], [-3.05, 1.69, 34.02], [-5.7, -0.84, 34.0], [-4.49, 3.31, 33.82], [-6.3, 0.15, 32.7], [-1.53, 2.24, 32.5], [-4.17, -0.28, 32.49], [-6.44, -2.16, 32.26], [-5.15, 2.12, 32.04], [-4.25, -2.45, 31.97], [-3.04, 1.69, 31.79], [-4.8, -1.48, 30.52], [-3.61, 2.69, 30.36], [-6.23, 0.15, 30.53], [-1.45, 2.32, 30.31], [-3.66, 0.52, 30.02], [-6.35, -2.01, 30.01], [-5.16, 2.07, 29.94]], "largest_force_eV_per_A": 0.079}, "notes_on_the_results": {"warnings": ["The comparison with measurements had no search of the whole zone, and took every spin–orbit shift from r²SCAN, so it doesn't test how the edges of CaMg₂Bi₂ are found here."], "why_null": "Values of electron_barrier_eV, hole_barrier_eV and interface_dipole_eV that aren't known to be sound are left out."}, "run_times": ["structure search with the learned potential PET-MAD and D3 (129 atoms): 153 s on 16 vCPUs (AMD EPYC).", "r²SCAN+rVV10 potentials and edges of a bulk crystal in our DFT code (5 atoms): 5 s on 16 vCPUs (AMD EPYC).", "HSE06 band edges of a bulk crystal in our DFT code (5 atoms): 15 s on 16 vCPUs (AMD EPYC).", "r²SCAN+rVV10 relaxation of a slab in our DFT code, 3 runs (45 to 129 atoms): 24 to 226 s each on 16 vCPUs (AMD EPYC).", "r²SCAN+rVV10 single point of a slab in our DFT code (129 atoms): 231 s on 60 vCPUs (AMD EPYC).", "r²SCAN+rVV10 single point of a slab in our DFT code, 2 runs (45 to 84 atoms): 76 to 84 s each on 16 vCPUs (AMD EPYC).", "HSE06 band edges of CaMg₂Bi₂, at listed points and over the zone, in our DFT code (5 atoms): 13 s on 16 vCPUs (AMD EPYC).", "HSE06 band edges of CaMg₂Bi₂ over the zone, without and with spin–orbit coupling, each started from r²SCAN, in our DFT code (5 atoms): 109 s on 16 vCPUs (Intel Xeon)."]}